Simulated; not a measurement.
{"formula": "V3Mn4Si", "space_group": "R-3m", "property": "magnetic ground state among collinear orders", "method": {"name": "r²SCAN", "program": "dft", "known_error": "On metals of V to Ni other than oxides and halides in our tests, it told rightly whether a magnet has a net moment or is an antiferromagnet in 82 of 96, made strong magnets' net moments 14% too large on average, and gave moments to 13 of 22 that have no magnetic order. Its competing phases and elements may have used any of our builds. Put on one zero, their energies agreed within 0.13 meV per atom in nine of ten, but about one magnetic run in fifty ended in another state."}, "notes": ["The moments are spins alone, and a site's is that within a sphere whose radius is about 0.4 of its atom's shortest bond.", "A label such as V1 counts that element's sites, in the structure's order.", "The polarisation is averaged over about 0.1 eV.", "Moments that are too large can reverse the polarisation's sign, as they do in iron.", "In our tests r²SCAN made most magnetic metals' net moments too large, a few by over half. A weak moment can be several times too large, and even a large one may not be real.", "r²SCAN's large moments on V made several metals' volumes over 5% too large in our tests."], "caution": "Some of these results are doubtful; see the notes after them.", "values": {"magnetic_order": "ferrimagnetic", "kind_of_order_is_decided_in_this_method": true, "net_moment_μB_per_formula_unit": 4.98, "magnetisation_T": 0.55, "site_moments_μB": {"V1": -2.0, "V2": -1.87, "Mn1": 2.95, "Mn2": 2.99, "Si": -0.05}, "spin_polarisation_at_fermi_level_percent": 83, "list_of_orders": [{"order": "the ground state's order (spins opposed in all of the Mn1–V2 pairs at 2.54 Å and all of the Mn1–V1 pairs at 2.56 Å)", "energy_meV_per_magnetic_atom": 0}, {"order": "spins opposed in all of the Mn1–V2 pairs at 2.54 Å and none of the Mn1–V1 pairs at 2.56 Å (1.2 to 1.7 μB on V)", "energy_meV_per_magnetic_atom": 289}]}, "structure": {"cell": {"a": 4.194, "c": 20.681}, "sites": [["V", "3a", 0, 0, 0], ["V", "6c", 0, 0, 0.2461], ["Mn", "6c", 0, 0, 0.1238], ["Mn", "6c", 0, 0, 0.375], ["Si", "3b", 0, 0, 0.5]], "relaxed_in": "r²SCAN", "starting_structure": "a guess, made by putting other elements into another crystal's structure, and relaxing or resizing it with learned potentials"}, "ground_state": {"method": "r²SCAN", "program": "dft", "energy_above_hull_meV_per_atom": 0}, "notes_on_the_results": {"notes": ["By their coarse meshes of k-points, the list's energies can be several meV off.", "Spins are opposed in all of the Mn1–V2 pairs at 2.54 Å and in all of the Mn1–V1 pairs at 2.56 Å.", "This is the lowest state found from 69 collinear starts. The list's distances and energies, per V or Mn atom, are from rougher runs with fewer k-points, on one structure close to the final one. With the two compared states relaxed and with the full k-points, this state lies 43 meV per V or Mn atom below the state that parallel spins led to. Some spins of a parallel start turned over by themselves, so there is no relaxed parallel state to compare with.", "By our own fit to the orders' energies, the couplings compete. So a non-collinear order, which this search leaves out, may be lower."]}}